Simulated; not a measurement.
{"formula": "Mn3Al2Si3", "space_group": "P-1", "property": "Bader charges", "method": {"name": "r²SCAN, with Bader's analysis of the density", "program": "our DFT code", "known_error": "In our tests on over 100 crystals, our DFT code's and VASP's mean charges of an element differed by 0.01 e in the median, and by about 0.3 e at most, in perchlorates, where our DFT code's match a calculation with all the electrons."}, "notes": ["Sites are numbered by element in the order of the structure's list, and are given only where an element's atoms differ by 0.05 e or more.", "A Bader charge is not an oxidation state: in a salt it's usually smaller, and in an alloy it also counts how the atoms share the space.", "Our own script averages the atoms' charges, and gives any maximum of the density on a bond between two like atoms of a non-metal or metalloid to those atoms.", "Electrons between the atoms, as in an electride, count as an atom's unless the density has a maximum there.", "The remaining notes are on the crystal's structure and ground state.", "r²SCAN can give a metal moments that are too large, or that the real one lacks, and can choose the wrong order."], "caution": "The crystal's structure or ground state is in some doubt; see the notes after the results.", "values": {"mean_charges_e": {"Mn": -0.65, "Al": 1.72, "Si": -0.49}, "charges_of_unlike_sites_e": {"Mn1": -0.16, "Mn2": -1.62, "Mn3": -0.17, "Al1": 1.59, "Al2": 1.84, "Si1": -0.72, "Si2": -0.29, "Si3": -0.47}, "mean_basin_volumes_Å3": {"Mn": 14.0, "Al": 6.9, "Si": 15.3}}, "structure": {"cell": {"a": 4.698, "b": 6.312, "c": 7.54, "alpha": 99.7, "beta": 106.91, "gamma": 101.34}, "sites": [["Mn", "2i", 0.0201, 0.3006, 0.4077], ["Mn", "2i", 0.1263, 0.3269, 0.0625], ["Mn", "2i", 0.3867, 0.0451, 0.2292], ["Al", "2i", 0.0783, 0.6617, 0.275], ["Al", "2i", 0.4084, 0.6787, 0.0213], ["Si", "2i", 0.1658, 0.9882, 0.8817], ["Si", "2i", 0.2754, 0.046, 0.5278], ["Si", "2i", 0.4541, 0.5645, 0.6525]], "relaxed_in": "r²SCAN", "starting_structure": "a guess, made by putting other elements into another crystal's structure, and relaxing or resizing it with learned potentials"}, "ground_state": {"method": "r²SCAN", "program": "our DFT code", "energy_above_hull_meV_per_atom": 78, "magnetic_order": "antiferromagnetic"}, "notes_on_the_results": {"notes": ["The remaining notes are on the crystal's structure and ground state.", "Against the structure on which the magnetic orders were first compared, the lowest one's relaxation strains the crystal by up to 3.7% and shifts atoms by up to 0.42 Å."]}, "run_times": {"this_property": ["Our DFT code, r²SCAN single point with Bader charges (32 atoms, 252 k-points, spin-polarised): 2.9 min on 16 vCPUs (AMD EPYC)."]}}